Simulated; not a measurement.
{"subject": "Diffusion of H as an interstitial along the coincidence interface of Al3Sc(111) with Si-terminated 3C-SiC(111)", "series": ["Interstitials diffusing along the coincidence interface of Al3Sc(111) with Si-terminated 3C-SiC(111), in which the moving element changes", "Diffusion of H as an interstitial along interfaces of Al3Sc (L12), in which the liner or cap changes"], "method": "Plane-wave PAW r²SCAN, at a cutoff of 510 eV, with no spin–orbit coupling, zero-point energy, tunnelling or entropy. The periodic cell has 200 sites and one defect, 11.6 Å from its images. Its size is fixed, as are the atoms at its second interface, 14.0 Å away through the Al3Sc and 10.4 Å on the other side. The perfect crystal's cell has 108 sites, and meshes that are about as dense. A learned potential proposed the defect's forms and the hops between them, some of several atoms at once, from 4.5 Å into the Al3Sc, where heights are negative, to 1.0 Å beyond the interface. The guest wasn't tried on the sites of the SiC or inside that, where it may lie lower. An optimiser of ours then relaxed on r²SCAN's forces the forms that might be lowest, and the forms and saddles of the lowest routes, aiming at 0.03 eV/Å, on 4 k-points and with a Gaussian smearing of 0.25 eV. Those runs had no spin. Hops in which atoms pass from site to site in a ring round the cell, or that take an antisite about half its width from the rest of the defect, were left out. Each relaxed hop was traced from end to end, in steps that move no atom by more than about 0.7 Å, so a short one may have no points but its ends and its top. No frequencies were calculated. Each energy is a single point on 20 k-points, with a search for lower electronic states, extrapolated from a smearing of 0.15 eV. There the program solves a few k-points and interpolates to the rest, and the search's trials take a coarser mesh. The other methods are such single points on r²SCAN's deciding structures, on 20 k-points, scaled to their own volume of Al3Sc: PBEsol (480 eV, lengths × 0.9961) and RPBE (480 eV, lengths × 1.0128). Lengths, charges and moments are r²SCAN's. A route is a chain of hops that carries H on without end, at least partly along the named direction, and its migration barrier is its highest point over that defect's lowest form. Each migration barrier counts from the lowest state in its own cell, so where the interface binds the mover it can have a higher one than the crystal and still carry more.", "known_errors": "In random cases without a gap, a second search, twice as hard and on another potential, changed the easiest direction's value by 0.03 eV on average (2% of the mean value), and by over 0.1 eV in 4 of 32, and the other direction's by 0.02 eV on average (1% of the mean value), and by over 0.1 eV in 3 of 32. In tests, mostly of metals' grain boundaries, a new search in a cell of about twice the area changed the easiest direction's value by 0.15 eV on average (8% of the mean value), and by over 0.1 eV in 7 of 12, and the other direction's by 0.13 eV on average (6% of the mean value), and by over 0.1 eV in 3 of 11. One ordered boundary or interface at 0 K isn't a real one, which is more disordered and has many routes.", "lab_check": "This sort missed its lab check, of activation energies along wires' interfaces. Differences between liners or caps were off by 0.39 eV, or 128% of their measured size. Real liners and caps are often amorphous, and ours are crystals.", "clean_interface": {"method": "r²SCAN", "surface_cells_of_wire_and_partner": [4, 13], "angle_between_their_shortest_lattice_vectors_deg": 13.9, "wire_strain_percent": 0, "partner_principal_strains_percent": [4.1, 4.1], "wire_thickness_A": 14.0, "partner_thickness_A": 10.4, "wire_atoms_in_a_full_layer": 16, "wire_atoms_added_at_the_interface": 0, "wires_outer_layers": [{"atoms": 16, "spacing_from_the_partners_first_layer_A": 2.46}], "pairs_across_the_interface": {"Al-C": {"shortest_A": 3.12}, "Al-Si": {"shortest_A": 2.53, "within_2.78_A": {"pairs_per_nm2": 7.8, "mean_A": 2.61}}, "Sc-C": {"shortest_A": 3.06}, "Sc-Si": {"shortest_A": 2.69, "within_3.37_A": {"pairs_per_nm2": 6.1, "mean_A": 2.88}}}, "work_of_separation_J_m2": 2.43, "work_of_parting_one_layer_within_the_wire_J_m2": 2.27, "found_by": "learned potentials' searches over translations and the number of the wire's formula units, with the lowest forms relaxed in r²SCAN. The orientation and termination were chosen, and the interface was kept sharp."}, "in_the_perfect_crystal": [{"defect": "H as an interstitial", "searched": {"PET-MAD": {"starts": 29, "forms": 3, "paths": 35}, "r²SCAN": {"forms": 2, "paths": 2, "further_tops_looked_at": 2}}, "forms": [{"form": "A", "H": {"neighbours_A": {"Al": [1.8, 1.81], "Sc": [2.07, 2.08]}, "next_atom_beyond_those_A": 2.59, "Voronoi_volume_A3": 9.4, "Bader_charge_e": -1.1}, "over_the_lowest_form_eV": {"r²SCAN": 0.0}}, {"form": "B", "H": {"neighbours_A": {"Al": [1.83, 1.84, 1.84], "Sc": [1.92]}, "next_atom_beyond_those_A": 3.21, "Voronoi_volume_A3": 10.1, "Bader_charge_e": -1.16}, "over_the_lowest_form_eV": {"r²SCAN": 0.0}}], "main_hops": [{"hop": 1, "between_forms": ["A", "A"], "atoms_that_move_A": [["H", 0.9]], "H_at_the_top": {"neighbours_A": {"Al": [1.84, 2.13, 2.14, 2.41], "Sc": [2.03, 2.04]}, "next_atom_beyond_those_A": 3.38, "Voronoi_volume_A3": 9.1, "Bader_charge_e": -1.15}, "top_over_its_two_ends_eV": {"r²SCAN": [0.03, 0.03]}, "top_over_the_lowest_form_eV": {"r²SCAN": 0.03}}, {"hop": 2, "between_forms": ["B", "A"], "atoms_that_move_A": [["H", 1.32]], "H_at_the_top": {"neighbours_A": {"Al": [1.73, 1.73], "Sc": [1.94]}, "next_atom_beyond_those_A": 2.43, "Voronoi_volume_A3": 10.1, "Bader_charge_e": -1.05}, "top_over_its_two_ends_eV": {"r²SCAN": [0.15, 0.16]}, "top_over_the_lowest_form_eV": {"r²SCAN": 0.16}}], "lowest_route_in_any_direction": {"hops_in_a_repeat": 5, "repeat_A": 4.09, "highest_hop": 2, "migration_barrier_eV": {"r²SCAN": 0.16, "PBEsol": 0.2, "RPBE": 0.14}}}], "at_the_interface": [{"defect": "H as an interstitial", "searched": {"PET-MAD": {"starts": 151, "forms": 63, "paths": 652}, "r²SCAN": {"forms": 7, "paths": 8, "further_tops_looked_at": 11}}, "forms": [{"form": "A", "H": {"height_A": 0.06, "neighbours_A": {"Si": [1.47], "Sc": [1.79]}, "next_atom_beyond_those_A": 2.5, "Voronoi_volume_A3": 12.4, "Bader_charge_e": -0.8}, "over_the_lowest_form_eV": {"r²SCAN": 0.0}}, {"form": "B", "H": {"height_A": -0.57, "neighbours_A": {"Al": [1.8, 1.83], "Sc": [1.91]}, "next_atom_beyond_those_A": 2.44, "Voronoi_volume_A3": 10.5, "Bader_charge_e": -0.91}, "over_the_lowest_form_eV": {"r²SCAN": 0.27}}, {"form": "C", "H": {"height_A": -1.68, "neighbours_A": {"Al": [1.76, 1.77], "Sc": [2.05, 2.22]}, "next_atom_beyond_those_A": 2.82, "Voronoi_volume_A3": 10.5, "Bader_charge_e": -1.02}, "over_the_lowest_form_eV": {"r²SCAN": 0.52}}, {"form": "D", "H": {"height_A": -0.52, "neighbours_A": {"Al": [1.8, 1.87], "Sc": [1.94]}, "next_atom_beyond_those_A": 2.27, "Voronoi_volume_A3": 10.4, "Bader_charge_e": -0.91}, "over_the_lowest_form_eV": {"r²SCAN": 0.53}}, {"form": "E", "H": {"height_A": -0.1, "neighbours_A": {"Si": [1.55], "Al": [1.97], "Sc": [1.98]}, "next_atom_beyond_those_A": 2.56, "Voronoi_volume_A3": 11.7, "Bader_charge_e": -0.9}, "over_the_lowest_form_eV": {"r²SCAN": 0.54}}, {"form": "F", "H": {"height_A": -0.49, "neighbours_A": {"Al": [1.84, 1.88], "Sc": [1.97]}, "next_atom_beyond_those_A": 2.29, "Voronoi_volume_A3": 10.3, "Bader_charge_e": -0.89}, "over_the_lowest_form_eV": {"r²SCAN": 0.61}}, {"form": "G", "H": {"height_A": -0.06, "neighbours_A": {"Si": [1.56], "Al": [1.76]}, "next_atom_beyond_those_A": 2.33, "Voronoi_volume_A3": 11.7, "Bader_charge_e": -0.95}, "over_the_lowest_form_eV": {"r²SCAN": 0.65}}], "main_hops": [{"hop": 1, "between_forms": ["F", "E"], "atoms_that_move_A": [["H", 1.43]], "H_at_the_top": {"height_A": -0.22, "neighbours_A": {"Si": [1.81], "Al": [1.86], "Sc": [1.98]}, "next_atom_beyond_those_A": 2.34, "Voronoi_volume_A3": 10.3, "Bader_charge_e": -0.84}, "top_over_its_two_ends_eV": {"r²SCAN": [0.06, 0.14]}, "top_over_the_lowest_form_eV": {"r²SCAN": 0.67}}, {"hop": 2, "between_forms": ["G", "B"], "atoms_that_move_A": [["H", 2.2]], "H_at_the_top": {"height_A": -0.05, "neighbours_A": {"Si": [1.61], "Al": [1.7]}, "next_atom_beyond_those_A": 2.3, "Voronoi_volume_A3": 11.2, "Bader_charge_e": -0.95}, "top_over_its_two_ends_eV": {"r²SCAN": [0.09, 0.48]}, "top_over_the_lowest_form_eV": {"r²SCAN": 0.74}}, {"hop": 3, "between_forms": ["D", "E"], "atoms_that_move_A": [["H", 2.04]], "H_at_the_top": {"height_A": -0.12, "neighbours_A": {"Si": [1.72], "Sc": [1.88], "Al": [1.89]}, "next_atom_beyond_those_A": 2.26, "Voronoi_volume_A3": 10.2, "Bader_charge_e": -0.86}, "top_over_its_two_ends_eV": {"r²SCAN": [0.25, 0.24]}, "top_over_the_lowest_form_eV": {"r²SCAN": 0.78}}, {"hop": 4, "between_forms": ["F", "C"], "atoms_that_move_A": [["H", 2.44]], "H_at_the_top": {"height_A": -1.65, "neighbours_A": {"Al": [1.77, 1.83, 2.15], "Sc": [1.95]}, "next_atom_beyond_those_A": 2.98, "Voronoi_volume_A3": 10.9, "Bader_charge_e": -1.11}, "top_over_its_two_ends_eV": {"r²SCAN": [0.2, 0.28]}, "top_over_the_lowest_form_eV": {"r²SCAN": 0.8}}], "lowest_route_along_[10-1]": {"hops_in_a_repeat": 8, "repeat_A": {"[10-1]": 5.78, "[-12-1]": 10.01}, "highest_hop": 4, "migration_barrier_eV": {"r²SCAN": 0.8, "PBEsol": 0.65, "RPBE": 0.71}}, "lowest_route_along_[-12-1]": {"hops_in_a_repeat": 8, "repeat_A": {"[10-1]": 5.78, "[-12-1]": 10.01}, "highest_hop": 4, "migration_barrier_eV": {"r²SCAN": 0.8, "PBEsol": 0.65, "RPBE": 0.71}}}], "result": {"in the perfect crystal": {"migration_barrier_eV": {"r²SCAN": 0.16, "PBEsol": 0.2, "RPBE": 0.14}}, "along [10-1]": {"migration_barrier_eV": {"r²SCAN": 0.8, "PBEsol": 0.65, "RPBE": 0.71}}, "along [-12-1]": {"migration_barrier_eV": {"r²SCAN": 0.8, "PBEsol": 0.65, "RPBE": 0.71}}, "segregation_energy_eV_negative_if_bound": {"r²SCAN": -0.96, "PBEsol": -0.74, "RPBE": -0.84}, "easiest_top_over_the_lowest_state_in_the_perfect_crystal_eV": {"r²SCAN": -0.16, "PBEsol": -0.09, "RPBE": -0.14}, "easiest_direction_less_the_perfect_crystal_eV": {"r²SCAN": 0.65, "PBEsol": 0.45, "RPBE": 0.57}, "agreement": "The methods agree on the sign. In r²SCAN, PBEsol and RPBE the migration barrier is higher along the interface. They span 0.20 eV, or 31% of the largest.", "with_the_segregation_energy_counted": {"about": "That difference plus the segregation energy is the change in the activation energy of the flux that this defect carries, while it's dilute and in equilibrium with the perfect crystal. A strongly bound one soon fills its sites, and then gains less. Another defect may carry more.", "easiest_direction_less_the_perfect_crystal_eV": {"r²SCAN": -0.32, "PBEsol": -0.29, "RPBE": -0.28}, "agreement": "The methods agree on the sign. In r²SCAN, PBEsol and RPBE that flux has a lower activation energy along the interface. They span 0.04 eV, or 12% of the largest."}, "log10_rates": {"about": "The common logarithm of (kT/h) exp(−E/kT), per second, with that migration barrier as E. The prefactor is assumed, and entropies and correlation are left out, so it may be off by a few powers of ten. It's for a defect that is already there.", "at_100_C": {"easiest direction": {"r²SCAN": 2.1, "PBEsol": 4.1, "RPBE": 3.3, "spread": 2.0}, "perfect crystal": {"r²SCAN": 10.7, "PBEsol": 10.2, "RPBE": 11.0, "spread": 0.8}}, "at_400_C": {"easiest direction": {"r²SCAN": 7.2, "PBEsol": 8.3, "RPBE": 7.8, "spread": 1.1}, "perfect crystal": {"r²SCAN": 11.9, "PBEsol": 11.6, "RPBE": 12.1, "spread": 0.5}}}}, "structures": {"of": "H as an interstitial, at the interface, relaxed in r²SCAN", "cell_A": [[11.5584, 0.0, 0.0], [-5.7792, 10.0099, 0.0], [-5.7792, 3.3366, 24.418]], "interface_at_z_A": 12.21, "symbols": "Sc Al Al Al Sc Al Al Al Sc Al Al Al Sc Al Al Al Si Si Si Si Si Si Si Si Si Si Si Si Si C C C C C C C C C C C C C Sc Al Al Al Sc Al Al Al Sc Al Al Al Sc Al Al Al Sc Al Al Al Sc Al Al Al Sc Al Al Al Sc Al Al Al Sc Al Al Al Sc Al Al Al Sc Al Al Al Sc Al Al Al Sc Al Al Al Sc Al Al Al Sc Al Al Al Sc Al Al Al Al Al Al Al Al Al Al Al Al Al Al Al Sc Sc Sc Sc Si Si Si Si Si Si Si Si Si Si Si Si Si C C C C C C C C C C C C C Si Si Si Si Si Si Si Si Si Si Si Si Si C C C C C C C C C C C C C Si Si Si Si Si Si Si Si Si Si Si Si Si C C C C C C C C C C C C C H", "lowest_form_A": [[-5.18, 3.93, 23.54], [-3.39, 6.32, 23.55], [-2.06, 3.92, 23.54], [-6.55, 6.26, 23.64], [-7.92, 8.92, 23.54], [-6.66, 11.36, 23.54], [-5.06, 8.69, 23.52], [-9.47, 11.63, 23.54], [0.69, 4.05, 23.54], [2.31, 6.57, 23.64], [3.39, 4.07, 23.64], [-0.54, 6.64, 23.52], [-2.21, 8.97, 23.66], [-1.02, 11.58, 23.52], [0.68, 9.27, 23.55], [-3.91, 11.32, 23.55], [-7.99, 12.31, 20.99], [-5.74, 10.02, 20.95], [0.93, 3.04, 20.95], [-3.55, 7.73, 20.94], [-2.61, 10.75, 20.94], [4.05, 3.82, 20.98], [-1.35, 5.39, 20.95], [-0.47, 8.43, 20.94], [0.47, 11.5, 20.95], [-4.42, 4.65, 20.95], [1.76, 6.13, 20.98], [2.64, 9.21, 20.95], [-6.66, 6.95, 20.98], [-0.91, 3.6, 21.64], [-4.39, 11.3, 21.52], [2.26, 4.31, 21.63], [-2.21, 8.97, 21.46], [-1.26, 12.03, 21.52], [-6.19, 5.16, 21.63], [-0.03, 6.62, 21.52], [0.9, 9.69, 21.52], [-9.76, 12.78, 21.64], [-3.14, 5.92, 21.52], [3.08, 7.43, 21.63], [-7.51, 10.53, 21.64], [-5.33, 8.26, 21.52], [-2.21, 8.97, 1.49], [5.04, 1.48, 1.45], [0.63, 8.98, 1.45], [2.15, 1.41, 1.45], [0.73, 3.88, 1.46], [2.1, 6.42, 1.52], [3.62, 3.96, 1.52], [-0.76, 6.43, 1.45], [3.48, 8.97, 1.46], [-0.74, 1.41, 1.51], [-5.13, 8.97, 1.44], [7.86, 1.46, 1.51], [6.51, 4.04, 1.46], [-3.62, 6.5, 1.45], [-2.18, 4.0, 1.51], [4.99, 6.51, 1.52], [0.66, 7.29, 3.82], [2.11, 9.8, 3.83], [3.56, 7.29, 3.86], [-0.76, 9.8, 3.84], [3.58, 2.28, 3.82], [5.02, 4.81, 3.86], [6.46, 2.3, 3.84], [2.14, 4.78, 3.86], [6.46, 7.31, 3.81], [-3.66, 9.8, 3.84], [-2.21, 7.29, 3.84], [5.0, 9.79, 3.84], [9.35, 2.29, 3.8], [-0.76, 4.78, 3.84], [0.69, 2.28, 3.83], [7.91, 4.81, 3.83], [3.57, 5.62, 6.26], [5.02, 8.12, 6.21], [6.45, 5.62, 6.2], [2.13, 8.11, 6.2], [0.67, 10.6, 6.22], [7.89, 3.12, 6.16], [3.58, 10.62, 6.15], [5.01, 3.11, 6.21], [-2.23, 5.64, 6.22], [-0.77, 8.12, 6.21], [0.68, 5.63, 6.21], [-3.66, 8.13, 6.21], [-5.07, 10.63, 6.21], [2.13, 3.13, 6.2], [-2.2, 10.63, 6.21], [-0.76, 3.13, 6.16], [6.44, 3.9, 8.56], [-3.7, 6.46, 8.62], [-2.24, 3.97, 8.47], [5.02, 6.45, 8.62], [3.62, 8.96, 8.56], [-0.72, 1.46, 8.45], [-5.08, 8.98, 8.6], [7.9, 1.4, 8.46], [0.64, 3.99, 8.56], [2.12, 6.46, 8.62], [3.56, 3.94, 8.62], [-0.8, 6.46, 8.6], [-2.21, 8.96, 8.56], [5.02, 1.42, 8.6], [0.7, 8.91, 8.62], [2.15, 1.48, 8.62], [-0.93, 4.78, 10.93], [0.67, 2.42, 10.99], [-3.78, 4.7, 10.98], [-3.61, 9.89, 10.95], [-2.32, 7.27, 10.95], [-6.45, 9.93, 10.92], [4.97, 4.78, 10.95], [6.54, 2.12, 10.93], [2.13, 4.82, 10.96], [2.26, 9.72, 10.98], [3.59, 7.25, 10.96], [-0.71, 9.7, 10.95], [-2.2, 2.25, 10.57], [-5.14, 7.37, 11.01], [3.67, 2.28, 11.01], [0.62, 7.2, 11.01], [-3.48, 7.65, 13.42], [-1.28, 5.36, 13.44], [-0.44, 8.54, 13.42], [0.89, 3.02, 13.44], [1.82, 6.14, 13.43], [2.64, 9.26, 13.43], [-2.72, 10.72, 13.42], [4.01, 3.87, 13.42], [4.88, 6.91, 13.43], [-5.8, 9.97, 13.42], [0.46, 11.58, 13.44], [-4.39, 4.62, 13.45], [-2.21, 2.32, 13.66], [-2.21, 8.97, 14.06], [0.03, 6.7, 14.0], [0.88, 9.79, 14.08], [2.23, 4.35, 14.06], [3.12, 7.44, 14.06], [-7.56, 10.51, 14.1], [4.42, 2.04, 14.0], [5.35, 5.12, 14.06], [-5.3, 8.17, 14.01], [-4.46, 11.24, 14.08], [7.56, 2.83, 14.14], [-3.05, 5.88, 14.08], [-0.85, 3.58, 14.14], [-3.08, 5.88, 15.97], [-0.86, 3.6, 16.01], [0.03, 6.69, 15.94], [-4.45, 11.27, 15.96], [2.23, 4.36, 15.96], [3.13, 7.43, 15.96], [-2.21, 8.97, 15.95], [-1.35, 12.05, 15.94], [5.34, 5.12, 15.96], [-5.31, 8.18, 15.94], [0.9, 9.76, 15.96], [-4.01, 2.82, 16.0], [-7.54, 10.51, 15.99], [-1.75, 7.18, 16.55], [0.46, 4.89, 16.57], [1.36, 7.96, 16.55], [2.66, 2.56, 16.55], [3.57, 5.64, 16.57], [-7.08, 8.71, 16.56], [-0.88, 10.26, 16.55], [5.77, 3.32, 16.57], [-4.87, 6.39, 16.56], [-3.99, 9.48, 16.55], [2.24, 11.03, 16.59], [-2.66, 4.09, 16.59], [-6.21, 11.8, 16.59], [-2.66, 4.09, 18.47], [-6.21, 11.8, 18.47], [0.45, 4.88, 18.46], [-3.98, 9.49, 18.44], [2.68, 2.56, 18.46], [3.57, 5.64, 18.47], [-1.77, 7.18, 18.44], [-0.88, 10.25, 18.44], [5.78, 3.31, 18.46], [-4.88, 6.41, 18.46], [1.35, 7.94, 18.46], [2.24, 11.02, 18.47], [-7.08, 8.72, 18.46], [-1.34, 5.37, 19.06], [0.89, 3.09, 19.06], [1.8, 6.15, 19.08], [-2.65, 10.78, 19.03], [4.01, 3.84, 19.08], [-6.66, 6.92, 19.08], [-0.42, 8.45, 19.03], [0.47, 11.52, 19.05], [-4.45, 4.59, 19.07], [-3.55, 7.69, 19.03], [2.7, 9.23, 19.06], [-7.99, 12.31, 19.09], [-5.76, 10.02, 19.05], [-2.33, 2.81, 12.27]], "top_of_the_easiest_route_A": [[-5.18, 3.93, 23.54], [-3.39, 6.32, 23.55], [-2.06, 3.92, 23.54], [-6.55, 6.26, 23.64], [-7.92, 8.92, 23.54], [-6.66, 11.36, 23.54], [-5.06, 8.69, 23.52], [-9.47, 11.63, 23.54], [0.69, 4.05, 23.54], [2.31, 6.57, 23.64], [3.39, 4.07, 23.64], [-0.54, 6.64, 23.52], [-2.21, 8.97, 23.66], [-1.02, 11.58, 23.52], [0.68, 9.27, 23.55], [-3.91, 11.32, 23.55], [-7.99, 12.31, 20.99], [-5.74, 10.02, 20.95], [0.93, 3.04, 20.95], [-3.55, 7.73, 20.94], [-2.61, 10.75, 20.94], [4.05, 3.82, 20.98], [-1.35, 5.39, 20.95], [-0.47, 8.43, 20.94], [0.47, 11.5, 20.95], [-4.42, 4.65, 20.95], [1.76, 6.13, 20.98], [2.64, 9.21, 20.95], [-6.66, 6.95, 20.98], [-0.91, 3.6, 21.64], [-4.39, 11.3, 21.52], [2.26, 4.31, 21.63], [-2.21, 8.97, 21.46], [-1.26, 12.03, 21.52], [-6.19, 5.16, 21.63], [-0.03, 6.62, 21.52], [0.9, 9.69, 21.52], [-9.76, 12.78, 21.64], [-3.14, 5.92, 21.52], [3.08, 7.43, 21.63], [-7.51, 10.53, 21.64], [-5.33, 8.26, 21.52], [-2.2, 8.97, 1.5], [5.04, 1.48, 1.45], [0.63, 8.98, 1.46], [2.15, 1.41, 1.46], [0.73, 3.88, 1.47], [2.1, 6.42, 1.52], [3.62, 3.96, 1.52], [-0.76, 6.43, 1.45], [3.48, 8.97, 1.47], [-0.74, 1.41, 1.52], [-5.12, 8.98, 1.45], [7.86, 1.46, 1.52], [6.51, 4.04, 1.46], [-3.62, 6.5, 1.46], [-2.18, 4.0, 1.52], [4.99, 6.51, 1.52], [0.67, 7.29, 3.82], [2.11, 9.8, 3.85], [3.56, 7.29, 3.87], [-0.75, 9.8, 3.85], [3.59, 2.28, 3.83], [5.02, 4.81, 3.87], [6.47, 2.3, 3.86], [2.14, 4.79, 3.87], [6.47, 7.31, 3.82], [-3.65, 9.8, 3.85], [-2.2, 7.29, 3.85], [5.01, 9.79, 3.86], [9.36, 2.29, 3.82], [-0.75, 4.79, 3.86], [0.7, 2.28, 3.85], [7.92, 4.81, 3.85], [3.58, 5.63, 6.28], [5.03, 8.13, 6.24], [6.45, 5.63, 6.22], [2.14, 8.12, 6.23], [0.68, 10.61, 6.24], [7.9, 3.12, 6.18], [3.59, 10.63, 6.19], [5.02, 3.12, 6.22], [-2.22, 5.64, 6.24], [-0.76, 8.12, 6.21], [0.68, 5.64, 6.22], [-3.65, 8.13, 6.21], [-5.07, 10.64, 6.24], [2.14, 3.14, 6.22], [-2.19, 10.63, 6.22], [-0.76, 3.14, 6.18], [6.45, 3.91, 8.57], [-3.69, 6.45, 8.63], [-2.24, 3.96, 8.52], [5.02, 6.46, 8.64], [3.64, 8.98, 8.64], [-0.72, 1.49, 8.51], [-5.05, 8.97, 8.6], [7.91, 1.42, 8.52], [0.66, 4.0, 8.57], [2.13, 6.47, 8.64], [3.58, 3.95, 8.63], [-0.79, 6.45, 8.62], [-2.2, 8.95, 8.56], [5.04, 1.42, 8.62], [0.7, 8.91, 8.63], [2.16, 1.48, 8.64], [-0.93, 4.78, 10.94], [0.7, 2.48, 11.0], [-3.75, 4.7, 11.0], [-3.52, 9.87, 10.96], [-2.31, 7.26, 10.96], [-6.2, 10.01, 10.91], [4.99, 4.77, 10.97], [6.53, 2.16, 10.94], [2.16, 4.82, 10.97], [2.06, 9.73, 11.03], [3.58, 7.2, 11.0], [-0.72, 9.69, 10.94], [-2.19, 2.26, 10.72], [-5.12, 7.37, 11.03], [3.69, 2.28, 11.03], [0.61, 7.18, 11.04], [-3.47, 7.65, 13.42], [-1.27, 5.36, 13.44], [-0.44, 8.54, 13.42], [0.88, 3.03, 13.45], [1.82, 6.14, 13.44], [2.65, 9.26, 13.45], [-2.73, 10.72, 13.42], [4.01, 3.87, 13.43], [4.87, 6.91, 13.44], [-5.83, 9.97, 13.44], [0.45, 11.59, 13.44], [-4.4, 4.62, 13.45], [-2.22, 2.3, 13.41], [-2.21, 8.97, 14.06], [0.03, 6.7, 14.0], [0.88, 9.79, 14.07], [2.23, 4.35, 14.06], [3.12, 7.44, 14.07], [-7.56, 10.5, 14.11], [4.41, 2.04, 13.99], [5.35, 5.13, 14.06], [-5.31, 8.17, 14.0], [-4.48, 11.24, 14.07], [7.56, 2.83, 14.1], [-3.05, 5.88, 14.08], [-0.86, 3.58, 14.1], [-3.08, 5.88, 15.96], [-0.88, 3.59, 15.97], [0.03, 6.68, 15.94], [-4.46, 11.27, 15.96], [2.23, 4.36, 15.96], [3.13, 7.44, 15.97], [-2.21, 8.97, 15.95], [-1.35, 12.05, 15.93], [5.34, 5.12, 15.96], [-5.31, 8.18, 15.94], [0.9, 9.77, 15.96], [-3.99, 2.81, 15.97], [-7.55, 10.51, 15.97], [-1.76, 7.18, 16.55], [0.46, 4.89, 16.56], [1.36, 7.96, 16.56], [2.66, 2.56, 16.55], [3.57, 5.64, 16.57], [-7.08, 8.7, 16.56], [-0.89, 10.26, 16.54], [5.77, 3.32, 16.56], [-4.87, 6.39, 16.55], [-3.99, 9.47, 16.54], [2.24, 11.03, 16.58], [-2.66, 4.09, 16.58], [-6.22, 11.8, 16.58], [-2.66, 4.09, 18.46], [-6.22, 11.8, 18.46], [0.45, 4.88, 18.46], [-3.99, 9.49, 18.44], [2.68, 2.56, 18.45], [3.57, 5.64, 18.47], [-1.77, 7.18, 18.44], [-0.88, 10.25, 18.44], [5.78, 3.31, 18.46], [-4.88, 6.4, 18.45], [1.35, 7.94, 18.46], [2.24, 11.03, 18.46], [-7.08, 8.72, 18.46], [-1.34, 5.37, 19.05], [0.89, 3.09, 19.06], [1.79, 6.14, 19.08], [-2.65, 10.78, 19.03], [4.01, 3.84, 19.08], [-6.66, 6.92, 19.08], [-0.43, 8.45, 19.03], [0.47, 11.52, 19.05], [-4.45, 4.59, 19.06], [-3.55, 7.69, 19.03], [2.7, 9.23, 19.06], [-7.99, 12.31, 19.09], [-5.76, 10.02, 19.05], [3.71, 9.3, 10.56]]}, "run_times": ["search for forms and paths on the learned potential PET-MAD (201 atoms): 10,295 s on 16 vCPUs (AMD EPYC).", "r²SCAN relaxations of forms, paths and saddles in the DFT code, 8 runs (201 atoms): 9 to 81 s each on one H100.", "force constants on the learned potential PET-MAD, from which DFT's optimiser starts, 4 runs (201 atoms): 131 to 298 s each on 8 vCPUs (AMD EPYC, Intel Xeon).", "search for forms and paths on the learned potential PET-MAD, 9 runs (109 to 201 atoms): 3 to 1,541 s each on 8 vCPUs (AMD EPYC, Intel Xeon).", "r²SCAN single point, with a search for lower electronic states, in the DFT code, 12 runs (200 to 201 atoms): 41 to 48 s each on one H100.", "PBEsol stresses of the perfect crystal, for its lattice, in the DFT code (4 atoms): 5 s on 16 vCPUs (AMD EPYC).", "PBEsol single point, with a search for lower electronic states, in the DFT code, 4 runs (200 to 201 atoms): 25 to 33 s each on one H100.", "RPBE stresses of the perfect crystal, for its lattice, in the DFT code (4 atoms): 5 s on 16 vCPUs (AMD EPYC).", "RPBE single point, with a search for lower electronic states, in the DFT code, 4 runs (200 to 201 atoms): 26 to 34 s each on one H100.", "r²SCAN relaxations of forms, paths and saddles in the DFT code, 4 runs (109 atoms): 216 to 497 s each on 8 vCPUs (AMD EPYC, Intel Xeon).", "r²SCAN single point, with a search for lower electronic states, in the DFT code, 5 runs (108 to 109 atoms): 245 to 808 s each on 8 vCPUs (AMD EPYC, Intel Xeon).", "PBEsol single point, with a search for lower electronic states, in the DFT code, 4 runs (108 to 109 atoms): 77 to 115 s each on 8 vCPUs (AMD EPYC).", "RPBE single point, with a search for lower electronic states, in the DFT code, 4 runs (108 to 109 atoms): 118 to 518 s each on 8 vCPUs (AMD EPYC, Intel Xeon)."]}